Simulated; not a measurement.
{"title": "Ordered monolayers of R–SH (R = octadecyl) on bare β-Ga₂O₃(010), rebuilt into ridges", "method": "Plane-wave PAW DFT in VASP 6.6.1, at 0 K with no vibrations. rev-vdW-DF2 relaxed the structures, and r²SCAN+rVV10, optB88-vdW and BEEF-vdW are single points on those. The three vdW-DFs use VASP's recommended PAW datasets at 500 eV, and r²SCAN+rVV10 harder ones at 600 eV. The single points have real-space projectors, a dipole correction and on a metal a finer mesh of k-points than the relaxations. Smearing is Gaussian, of 0.15 eV on a metal and otherwise 0.03, and energies are extrapolated to none. At each density, rigid molecules with extended chains were packed from random starts, the learned potential PET-MAD-S with D3 relaxed and varied the best of those, and DFT relaxed the lowest few. The free molecule is the lowest of up to four conformers, with its chain extended. A second search on the potential began from the lowest arrangements of the heads and their protons that it had found with ethyl tails. Where a layer seemed to lie too high it had a further start, which was built from a like layer with another tail or on a like face, or came from a longer search on the potential.", "known_errors": "This kind of calculation missed our marks against measured monolayers, each of which was compared at its measured density, or else at the one with the lowest energy per molecule. For 33 layers the change of work function was off by 0.5 to 0.6 eV (69 to 87%, by the functional), mostly too negative, which is about as poor as guessing one value. Only 8 of those were measured from a clean face, and there rev-vdW-DF2 was off by 0.4 eV (56%). The tilts of 22 were off by 23° (109%), mostly too large. The thicknesses of 13 were off by 18%, and the densities of 18 by 19%, both mostly too small. The energies are unchecked. A second, harder search of 55 random layers found a packing over 0.1 eV lower for 3 of them, by up to 0.3 eV (16%). It moved their changes of work function, which depend strongly on the packing, by about 0.14 eV (12%) on average, and by up to 1.6 eV. Finer k-points moved 16 layers' energies by at most 0.02 eV (0.3% on average). The layer is a perfect crystal with at most three molecules in its cell, on a perfect face. So small a cell can space the heads unevenly, which overstates a layer's crowding. A real layer has disordered chains, domains and pinholes, and may rebuild the face, as thiolates do on Cu, Ag and Au by binding adatoms. The search started from the stated form of the head, with acidic protons free to move, so another form may be lower. No barrier to forming the layer, or to its falling apart, was calculated. The energies leave out the entropy that a gas loses on binding, and any solvent, so they don't by themselves say which density forms. ", "face": {"name": "bare β-Ga₂O₃(010), rebuilt into ridges", "made": "The slab was cut from the bulk crystal, with 6 planes, of which the lowest 2 are held. Its back is bare and relaxed. A wide search with a learned potential then found this form, in which a quarter of the top plane's Ga, each with two O, have moved on top of the rest, in rows, so that no Ga on that side has only three O. In rev-vdW-DF2, in our DFT code and a larger cell, it's 0.9 eV per nm² lower than the relaxed cut. It keeps the lattice constants of r²SCAN+rVV10, and was relaxed again in each layer's own cell.", "caveat": "A layer may bind the face as it was cut so much more strongly as to undo this form, which the search didn't try."}, "molecule": {"formula": "C₁₈H₃₈S", "smiles": "SCCCCCCCCCCCCCCCCCC", "R": "octadecyl"}, "equation": "R–SH → RS* + H*", "notation": "* marks what is on the face, and a negative energy is downhill from the clean face and the gas. The H* is on one of the face's anions. A tilt is from the face's normal, and the thickness runs from the clean face's highest atom to each molecule's highest, both other than H, and is averaged over the cell's molecules. The change of work function is that of the vacuum level over the face, against that under the slab. It leaves out band bending.", "layers": [{"molecules_per_nm²": 4.37, "area_per_molecule_Å²": 22.9, "molecules_in_the_cell": 3, "k_points": "2×3", "energy_of_the_equation_per_molecule_eV": {"rev-vdW-DF2": -3.13, "r²SCAN+rVV10": -3.32, "optB88-vdW": -3.81, "BEEF-vdW": -2.57}, "energy_per_area_in_rev-vdW-DF2_eV_per_nm²": -13.7, "change_of_work_function_eV": {"rev-vdW-DF2": -2.13, "r²SCAN+rVV10": -2.13, "optB88-vdW": -2.13, "BEEF-vdW": -2.1}, "tilt_of_each_tail_degrees": [40, 41, 41], "thickness_Å": 18.4, "gauche_bonds_within_the_cell's_tails": 0, "each_molecule's_bonds_to_the_face_Å": ["S–Ga 2.32, S–Ga 2.39", "S–Ga 2.24", "S–Ga 2.32"], "packings_relaxed_with_the_potential": 480, "DFT's_other_packings_above_it_eV_per_molecule": [0.03, 0.05, 0.19, 0.45], "notes_on_the_results": {"doubts": ["One of the face's O has moved by 3.2 Å under the layer, and the values include that change of the face."]}}, {"molecules_per_nm²": 2.91, "area_per_molecule_Å²": 34.4, "molecules_in_the_cell": 2, "k_points": "2×3", "energy_of_the_equation_per_molecule_eV": {"rev-vdW-DF2": -3.3, "r²SCAN+rVV10": -3.52, "optB88-vdW": -3.96, "BEEF-vdW": -2.92}, "energy_per_area_in_rev-vdW-DF2_eV_per_nm²": -9.6, "change_of_work_function_eV": {"rev-vdW-DF2": -1.14, "r²SCAN+rVV10": -1.09, "optB88-vdW": -1.14, "BEEF-vdW": -1.1}, "tilt_of_each_tail_degrees": [58, 58], "thickness_Å": 13.3, "gauche_bonds_within_the_cell's_tails": 0, "each_molecule's_bonds_to_the_face_Å": ["S–Ga 2.26", "S–Ga 2.22"], "packings_relaxed_with_the_potential": 476, "DFT's_other_packings_above_it_eV_per_molecule": [0.07, 0.12]}, {"molecules_per_nm²": 1.46, "area_per_molecule_Å²": 68.7, "molecules_in_the_cell": 1, "k_points": "2×3", "energy_of_the_equation_per_molecule_eV": {"rev-vdW-DF2": -3.31, "r²SCAN+rVV10": -3.65, "optB88-vdW": -3.96, "BEEF-vdW": -2.83}, "energy_per_area_in_rev-vdW-DF2_eV_per_nm²": -4.8, "change_of_work_function_eV": {"rev-vdW-DF2": -1.11, "r²SCAN+rVV10": -1.1, "optB88-vdW": -1.11, "BEEF-vdW": -1.08}, "tilt_of_each_tail_degrees": [75], "thickness_Å": 6.7, "gauche_bonds_within_the_cell's_tails": 0, "each_molecule's_bonds_to_the_face_Å": ["S–Ga 2.24"], "packings_relaxed_with_the_potential": 240, "DFT's_other_packings_above_it_eV_per_molecule": [0.05, 0.07]}], "between_the_densities": {"molecules_per_nm²_with_the_lowest_energy_per_molecule": {"rev-vdW-DF2": 1.46, "r²SCAN+rVV10": 1.46, "optB88-vdW": 2.91, "BEEF-vdW": 2.91}, "one_density_is_within_0.05_eV_of_the_lowest_in_every_method": false, "energy_of_each_added_molecule_eV": {"from 1.46 to 2.91 per nm²": {"rev-vdW-DF2": -3.3, "r²SCAN+rVV10": -3.4, "optB88-vdW": -4.0, "BEEF-vdW": -3.0}, "from 2.91 to 4.37 per nm²": {"rev-vdW-DF2": -2.8, "r²SCAN+rVV10": -2.9, "optB88-vdW": -3.5, "BEEF-vdW": -1.9}}, "note": "An added molecule's energy is a small difference between two layers, which magnifies their errors several times."}, "structure_of_one_layer": {"molecules_per_nm²": 4.37, "cell_Å": [[2.884, 11.854, 0.0], [-5.797, 0.0, 0.0], [0.0, 0.0, 54.0]], "atoms_Å": ["Ga -2.88 7.38 1.37 held", "Ga -0.05 4.48 1.37 held", "Ga 1.46 10.06 1.40 held", "Ga -4.38 1.80 1.40 held", "O -1.26 7.88 1.00 held", "O -1.66 3.98 1.00 held", "O 1.37 8.22 1.04 held", "O -4.30 3.64 1.04 held", "O -4.34 0.07 1.01 held", "O 1.42 11.79 1.01 held", "Ga -1.46 0.98 2.49 held", "Ga -1.47 10.88 2.49 held", "Ga -2.79 4.06 2.47 held", "Ga -0.13 7.80 2.47 held", "O 0.07 2.01 2.72 held", "O -2.99 9.85 2.72 held", "O -2.98 2.07 2.68 held", "O 0.05 9.79 2.68 held", "O 0.10 5.85 2.57 held", "O -3.03 6.01 2.57 held", "Ga -2.93 6.92 4.23", "Ga -0.03 4.89 4.20", "Ga 1.55 9.97 4.21", "Ga -4.47 1.91 4.28", "O -1.31 7.79 4.09", "O -1.68 4.09 4.15", "O 1.31 7.97 4.13", "O -4.25 3.89 4.16", "O -1.42 11.84 4.14", "O -1.49 0.03 4.15", "Ga -1.49 1.02 5.73", "Ga -1.44 10.87 5.73", "Ga -2.85 4.04 5.75", "Ga -0.12 7.83 5.60", "O 0.11 1.92 5.76", "O -3.04 2.06 5.73", "O 0.12 9.81 5.66", "O 0.04 5.93 5.72", "O -2.93 5.97 5.82", "Ga -2.84 6.99 7.38", "Ga 0.10 4.94 7.28", "Ga 1.53 9.99 7.08", "Ga -4.51 1.94 7.34", "O -1.28 7.97 7.21", "O -1.53 4.06 7.29", "O -1.52 11.77 7.34", "Ga -1.77 2.94 8.75", "Ga -3.14 -0.23 8.74", "Ga -2.04 6.41 10.58", "Ga 0.01 8.04 8.59", "O -4.24 3.85 7.21", "O 0.25 6.06 8.80", "O -3.07 6.33 9.07", "O 1.39 7.99 7.14", "O -3.00 9.88 5.70", "O -1.57 0.01 7.32", "O -3.16 1.75 8.76", "O -0.22 1.83 8.66", "O 0.64 9.84 8.73", "O -0.84 7.91 10.28", "S -1.60 4.07 10.77", "C 0.12 3.70 11.34", "C 0.06 2.62 12.41", "C 1.41 2.44 13.10", "C 1.34 1.51 14.31", "C 2.67 1.47 15.06", "C 2.65 0.59 16.31", "C 4.00 0.57 17.03", "C 4.02 -0.31 18.28", "C 5.38 -0.35 18.97", "C 5.40 -1.23 20.22", "C 6.77 -1.27 20.90", "C 6.80 -2.15 22.15", "C 8.16 -2.19 22.84", "C 8.19 -3.08 24.09", "C 9.55 -3.09 24.78", "C 9.60 -3.98 26.02", "C 10.97 -3.97 26.71", "C 11.05 -4.84 27.96", "H 0.72 3.37 10.47", "H 0.54 4.64 11.72", "H -0.27 1.67 11.96", "H -0.70 2.90 13.17", "H 1.77 3.43 13.43", "H 2.15 2.06 12.37", "H 1.05 0.50 13.99", "H 0.55 1.86 15.00", "H 3.47 1.11 14.38", "H 2.96 2.50 15.35", "H 1.87 0.95 17.00", "H 2.37 -0.44 16.03", "H 4.28 1.60 17.31", "H 4.78 0.22 16.33", "H 3.25 0.05 18.99", "H 3.72 -1.34 18.01", "H 5.68 0.68 19.24", "H 6.14 -0.71 18.25", "H 4.65 -0.86 20.94", "H 5.10 -2.25 19.95", "H 7.53 -1.64 20.18", "H 7.08 -0.24 21.17", "H 6.03 -1.79 22.87", "H 6.49 -3.18 21.88", "H 8.46 -1.16 23.12", "H 8.92 -2.54 22.12", "H 7.91 -4.11 23.81", "H 7.42 -2.73 24.80", "H 10.32 -3.42 24.06", "H 9.82 -2.06 25.07", "H 8.83 -3.66 26.74", "H 9.35 -5.02 25.74", "H 11.23 -2.92 26.97", "H 11.74 -4.29 25.98", "H 12.04 -4.80 28.42", "H 10.83 -5.90 27.72", "H 10.31 -4.52 28.71", "S 2.77 6.98 12.51", "C 3.36 5.75 13.74", "C 4.76 5.92 14.33", "C 4.90 4.99 15.54", "C 6.29 4.94 16.18", "C 6.33 4.07 17.45", "C 7.71 4.01 18.11", "C 7.74 3.15 19.38", "C 9.11 3.10 20.06", "C 9.13 2.23 21.32", "C 10.50 2.19 22.00", "C 10.53 1.31 23.25", "C 11.90 1.28 23.95", "C 11.93 0.38 25.19", "C 13.28 0.37 25.91", "C 13.30 -0.54 27.14", "C 14.63 -0.55 27.88", "C 14.63 -1.44 29.12", "C 15.97 -1.46 29.85", "H 2.62 5.84 14.55", "H 3.25 4.74 13.31", "H 4.92 6.97 14.63", "H 5.53 5.70 13.57", "H 4.61 3.96 15.25", "H 4.17 5.30 16.31", "H 6.63 5.96 16.42", "H 7.02 4.53 15.45", "H 5.60 4.46 18.18", "H 6.00 3.05 17.19", "H 8.45 3.61 17.38", "H 8.04 5.03 18.36", "H 7.42 2.11 19.12", "H 6.98 3.53 20.09", "H 9.86 2.73 19.34", "H 9.42 4.13 20.32", "H 8.83 1.20 21.06", "H 8.38 2.60 22.04", "H 11.26 1.83 21.28", "H 10.80 3.22 22.28", "H 9.76 1.66 23.97", "H 10.24 0.27 22.98", "H 12.67 0.93 23.23", "H 12.18 2.31 24.24", "H 11.66 -0.65 24.90", "H 11.14 0.71 25.90", "H 13.54 1.40 26.22", "H 14.07 0.05 25.20", "H 12.49 -0.24 27.83", "H 13.05 -1.58 26.82", "H 15.44 -0.87 27.20", "H 14.88 0.49 28.19", "H 14.35 -2.47 28.83", "H 13.84 -1.10 29.82", "H 15.95 -2.11 30.74", "H 16.26 -0.45 30.17", "H 16.77 -1.84 29.19", "S -4.06 -0.71 10.82", "C -2.46 -0.82 11.74", "C -2.58 -1.68 13.00", "C -1.26 -1.68 13.78", "C -1.27 -2.60 15.00", "C 0.09 -2.65 15.70", "C 0.13 -3.58 16.92", "C 1.49 -3.62 17.60", "C 1.53 -4.51 18.85", "C 2.90 -4.57 19.52", "C 2.93 -5.43 20.77", "C 4.30 -5.48 21.45", "C 4.33 -6.35 22.71", "C 5.69 -6.38 23.40", "C 5.72 -7.26 24.65", "C 7.08 -7.28 25.34", "C 7.14 -8.19 26.57", "C 8.51 -8.16 27.26", "C 8.59 -9.06 28.49", "H -1.69 -1.24 11.08", "H -2.15 0.21 12.01", "H -2.84 -2.71 12.72", "H -3.40 -1.30 13.64", "H -1.01 -0.65 14.10", "H -0.44 -2.00 13.10", "H -1.55 -3.62 14.68", "H -2.05 -2.27 15.71", "H 0.86 -2.97 14.97", "H 0.37 -1.63 16.02", "H -0.64 -3.25 17.65", "H -0.16 -4.60 16.61", "H 1.79 -2.59 17.88", "H 2.25 -3.97 16.88", "H 0.78 -4.15 19.58", "H 1.21 -5.54 18.58", "H 3.22 -3.54 19.77", "H 3.65 -4.94 18.79", "H 2.18 -5.05 21.50", "H 2.61 -6.46 20.52", "H 5.05 -5.85 20.73", "H 4.61 -4.45 21.71", "H 3.57 -5.98 23.42", "H 4.02 -7.38 22.45", "H 5.99 -5.35 23.67", "H 6.45 -6.74 22.68", "H 5.44 -8.30 24.37", "H 4.95 -6.92 25.36", "H 7.86 -7.59 24.62", "H 7.34 -6.24 25.65", "H 6.36 -7.89 27.29", "H 6.91 -9.23 26.27", "H 8.74 -7.12 27.55", "H 9.29 -8.45 26.53", "H 9.59 -9.03 28.95", "H 8.37 -10.11 28.23", "H 7.86 -8.75 29.26", "H 1.25 6.02 9.08", "H -1.13 8.81 10.63", "H -0.61 0.96 8.33"]}, "run_times": ["rev-vdW-DF2 relaxation of a molecule in VASP, with the learned potential PET-MAD-S choosing the steps, 2 runs (57 atoms): 484 to 577 s each on 32 vCPUs (AMD EPYC).", "single points of a molecule in VASP, in rev-vdW-DF2, optB88-vdW, BEEF-vdW (57 atoms): 556 s on 32 vCPUs (AMD EPYC).", "single points of a molecule in VASP, in r²SCAN+rVV10 (57 atoms): 564 s on 32 vCPUs (AMD EPYC).", "search over packings with the learned potential PET-MAD-S and D3, 38 runs (78 to 231 atoms): 419 to 5,351 s each on 32 vCPUs (AMD EPYC, Intel Xeon).", "rev-vdW-DF2 relaxation in VASP, with the learned potential PET-MAD-S choosing the steps, 15 runs (60 to 231 atoms): 585 to 4,117 s each on 32 vCPUs (AMD EPYC, Intel Xeon).", "single points in VASP, in rev-vdW-DF2, optB88-vdW, BEEF-vdW, 4 runs (60 to 231 atoms): 1,374 to 1,999 s each on 32 vCPUs (AMD EPYC).", "single points in VASP, in r²SCAN+rVV10, 4 runs (60 to 231 atoms): 4,056 to 5,967 s each on 32 vCPUs (AMD EPYC, Intel Xeon).", "single points in VASP, in rev-vdW-DF2, with spin, 3 runs (117 to 231 atoms): 1,151 to 1,848 s each on 32 vCPUs (AMD EPYC, Intel Xeon).", "search over packings with the learned potential PET-MAD-S and D3, 18 runs (69 to 117 atoms): 170 to 582 s each on 16 vCPUs (AMD EPYC, Intel Xeon)."]}